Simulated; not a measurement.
{"property": "ideal shear strength", "host": "Ni2Si", "host_structure": "Co2Si-type", "load": "shear on (1 0 1) along [0 1 0]", "series": ["Ideal strengths of Co2Si-type Ni2Si", "The ideal strength of Co2Si-type crystals in shear on (1 0 1) along [0 1 0]"], "definition": "The crystal's (1 0 1) planes, whose normal is z, are sheared evenly towards [0 1 0], which is x, with its atoms and the other five stresses relaxed. The ideal strength is the first peak of the true stress against the engineering strain, along a path that keeps the cell's periodicity and the symmetry that the load leaves. It is an upper bound for a crystal with no defects, and real ones usually fail far below it.", "method": "r²SCAN, PBEsol and RPBE each relaxed the crystal and followed its own path, in VASP 6.6.1 (a patched build), in a cell of 12 atoms with 768 k-points and Methfessel–Paxton smearing of 0.2 eV. All values are from plane waves to 600 eV and the PAW datasets Ni_sv_GW and Si. Stresses were corrected for the basis's Pulay stress. An optimiser of ours relaxed whatever the load's symmetry leaves free, until what was left should change the stress by about 1% or 0.02 GPa, though a point, even the peak, can be some 6% high where the crystal is about to give way. The highest point was then nudged, within that symmetry, and relaxed again more tightly. A fall of under 2% or 0.12 GPa isn't counted as a peak. The peak is the highest calculated point, so its strain can be off by half a step, and its stress can be about 2% low. The runs had no spin, and at the highest stress a start from parallel moments found no lower state. r²SCAN's path was tested near its highest stress, and further back if it was unstable there. The test took the phonons by finite displacements (Phonopy), at Γ alone, and long waves in every direction from the elastic constants under that stress. It misses instabilities at other wavevectors, and any that has healed by that strain. Wavevectors are in the conventional cell's reciprocal vectors. There is no spin–orbit coupling, zero-point motion or temperature.", "known_errors": "On the cases calculated so far, the main method missed its check against published measurements, most of them taken from abstracts or at second hand: a crystal's lowest limit in shear differed from the stress at an indenter's first pop-in by 38% (1.9 GPa) at the median of 22 crystals, and was the higher in 12, and the order was right in 83% of the pairs whose measurements differ by over 30%. In a sample of cases, a finer k-mesh with less smearing moved most peaks by under 1%, but several metals' by up to 7%. Where a curve pauses, the mesh can also decide whether that pause counts as the first peak, and so change the value severalfold. Single points in a second code, our DFT code, on the same structures gave most peak stresses within 2%, and all over 1 GPa within 6%. A metal's first slope is less certain than its peak. ", "peak_stress_GPa": {"r2SCAN": 9.51, "PBEsol": 8.47, "RPBE": 8.24}, "agreement": "The methods span 1.27 GPa, or 15% of their mean size.", "strain_at_the_peak_percent": {"r2SCAN": 17.5, "PBEsol": 15.8, "RPBE": 18.8}, "how_the_path_ends": {"r2SCAN, PBEsol and RPBE": "The stress passes through a smooth peak."}, "earlier_instability": "In r²SCAN no tested phonon or long wave is clearly unstable at a strain of 17.5%, where the stress is 100% of its highest.", "peak_stress_over_modulus_under_this_load_r2SCAN": 0.123, "unstrained_crystal": {"space_group": "Pnma (62)", "conventional_cell_to_which_the_indices_refer": {"r2SCAN": {"a_ang": 4.934, "b_ang": 3.696, "c_ang": 7.003}, "PBEsol": {"a_ang": 4.92, "b_ang": 3.702, "c_ang": 7.01}, "RPBE": {"a_ang": 5.073, "b_ang": 3.756, "c_ang": 7.118}}, "modulus_under_this_load_from_the_elastic_constants_r2SCAN_GPa": 77, "the_same_from_a_parabola_through_the_path's_first_three_points_r2SCAN_GPa": 75, "structure_r2SCAN": {"cell_ang": [[0.0, -2.842, 4.034], [3.696, 0.0, 0.0], [0.0, 5.725, 4.034]], "atoms_ang": ["Ni 0.924 3.916 3.018", "Ni 2.772 -0.124 2.672", "Ni 2.772 -1.033 5.050", "Ni 0.924 3.007 5.395", "Ni 0.924 -0.141 0.928", "Ni 2.772 2.268 3.588", "Ni 2.772 3.024 7.140", "Ni 0.924 0.615 4.479", "Si 0.924 -1.362 3.327", "Si 2.772 1.274 5.666", "Si 2.772 4.245 4.741", "Si 0.924 1.609 2.402"]}}, "path_r2SCAN": {"columns": ["strain_percent", "stress_GPa", "energy_meV_per_atom", "volume_change_percent", "strain_along_z_percent", "the_Ni–Si_bond_that_stretches_most_ang"], "rows": ["0.0 | 0.0 | 0.0 | 0.0 | 0.0 | 2.548", "1.4 | 1.06 | 0.5 | 0.0 | 0.0 | 2.577", "3.5 | 2.68 | 3.1 | 0.1 | 0.2 | 2.624", "7.0 | 5.24 | 12.3 | 0.3 | 0.6 | 2.712", "10.5 | 7.36 | 26.6 | 0.6 | 1.1 | 2.816", "14.0 | 8.74 | 44.7 | 1.0 | 1.6 | 2.929", "17.5 | 9.51 | 65.0 | 1.4 | 2.0 | 3.046", "19.2 | 9.39 | 75.1 | 1.5 | 2.1 | 3.112", "21.0 | 8.91 | 84.4 | 1.5 | 2.0 | 3.176"]}, "tests_of_stability_r2SCAN": {"columns": ["strain_percent", "lowest_phonon", "stiffness_of_the_softest_long_wave_GPa"], "rows": ["17.5 | 2.53 THz at Γ | 2.4"]}, "path_PBEsol_strain_percent_and_stress_GPa": "0.0 0.0; 1.4 1.0; 3.5 2.48; 7.0 4.84; 10.5 6.81; 14.0 8.14; 15.8 8.47; 17.5 8.44; 21.0 8.05", "path_RPBE_strain_percent_and_stress_GPa": "0.0 0.0; 1.4 0.87; 3.5 2.17; 7.0 4.24; 10.5 6.02; 14.0 7.38; 17.5 8.21; 18.8 8.24; 21.0 8.06; 24.5 5.91", "at_the_highest_stress_r2SCAN": {"space_group": "P-1 (2)", "stresses_xx_yy_zz_yz_xz_xy_GPa_tension_positive": [0.01, 0.02, 0.01, 0.01, 9.51, 0.0], "bonds_in_the_cell_with_their_lengths_unstrained_and_here_ang": ["2 Ni–Si: 2.55 to 3.05", "1 Ni–Ni: 2.63 to 3.14", "1 Ni–Ni: 2.63 to 3.07", "2 Ni–Ni: 2.69 to 3.11", "2 Ni–Si: 2.32 to 2.52", "2 Ni–Ni: 2.54 to 2.75", "2 Ni–Ni: 2.56 to 2.67", "25 more sets", "1 Ni–Ni: 2.63 to 2.45", "2 Ni–Ni: 2.69 to 2.49", "2 Ni–Si: 2.55 to 2.33"], "structure": {"cell_ang": [[0.691, -2.671, 4.116], [3.812, 0.0, 0.0], [0.736, 5.583, 4.116]], "atoms_ang": ["Ni 1.393 3.879 3.059", "Ni 3.325 -0.104 2.759", "Ni 3.846 -0.967 5.173", "Ni 1.914 3.016 5.473", "Ni 1.205 -0.093 1.003", "Ni 3.363 2.306 3.583", "Ni 4.033 3.005 7.229", "Ni 1.876 0.605 4.649", "Si 1.437 -1.309 3.341", "Si 3.854 1.342 5.703", "Si 3.802 4.220 4.891", "Si 1.385 1.570 2.529"]}}, "run_times": ["r²SCAN relaxation of the crystal, in VASP (12 atoms): 2,844 s on 32 vCPUs (AMD EPYC).", "r²SCAN relaxations along the path, in VASP, 9 runs (12 atoms): 1,614 to 6,307 s each on 32 vCPUs (AMD EPYC, Intel Xeon).", "r²SCAN single point at the peak, and a trial of moments, in VASP (12 atoms): 3,114 s on 32 vCPUs (AMD EPYC).", "r²SCAN phonons and stiffness of the unstrained crystal, in VASP (24 atoms): 25,681 s on 32 vCPUs (AMD EPYC).", "r²SCAN phonons and stiffness of the strained crystal, in VASP (12 atoms): 26,459 s on 32 vCPUs (AMD EPYC).", "PBEsol relaxation of the crystal, in VASP (12 atoms): 1,533 s on 32 vCPUs (AMD EPYC).", "PBEsol relaxations along the path, in VASP, 6 runs (12 atoms): 1,690 to 2,860 s each on 32 vCPUs (AMD EPYC, Intel Xeon).", "RPBE relaxation of the crystal, in VASP (12 atoms): 1,267 s on 32 vCPUs (AMD EPYC).", "RPBE relaxations along the path, in VASP, 7 runs (12 atoms): 1,458 to 3,943 s each on 32 vCPUs (AMD EPYC, Intel Xeon)."]}